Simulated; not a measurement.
{"series": "Adsorption of the hydrides of C, N, O and F on amorphous Ta₂O₅ with 4.7 OH per nm²", "what_changes": "the element", "about": "These values are gathered from the members' own records, and the series may have further members that aren't given here. A pair of members is compared in the methods that have both. The methods disagree on it if two put it in opposite orders, each by more than any stated margin, and it's otherwise too close to tell if one is within that margin. Signs are counted likewise. A percentage is null where the mean size is within the margin. Agreement between methods doesn't show that they're right.", "quantities": [{"quantity": "adsorption energy, in eV", "methods_and_checks": ["Plane-wave PAW DFT, with one adsorbate in a periodic slab's cell. A learned potential proposed the poses, r²SCAN+rVV10 relaxed the best, and the other functionals took its lowest structure, which they relaxed again on metals and left as it was elsewhere, so another form may be lower in them. Each value is for the lowest structure found in which the adsorbate stays whole, counted from the clean slab and the free adsorbate, and is negative for binding. A member that reacted in every start, or in effect in its lowest structure, is missing. Reactions weren't searched for and no barrier was calculated, so a member with no remark on a lower product may be only metastable too. Members can also differ in their cell, as each one's coverage shows, and unlike surfaces in their slab's thickness and in how fully they're ended."], "members": [{"member": "CH4", "note": "0.8 per nm²; no bond to the surface, reaching below the outermost atoms; counted from a metastable form of the clean slab; its class is unchecked against measurements", "r²SCAN+rVV10": -0.26, "rev-vdW-DF2": -0.21, "RPBE-D3": -0.29, "HSE06-D3": -0.3, "ωB97M-V": -0.28}, {"member": "NH3", "note": "0.8 per nm²; N bonded to the surface's Ta at 2.36 Å, reaching below the outermost atoms; counted from a metastable form of the clean slab; its class is unchecked against measurements", "r²SCAN+rVV10": -1.12, "rev-vdW-DF2": -1.01, "RPBE-D3": -0.96, "HSE06-D3": -1.12, "ωB97M-V": -1.13}, {"member": "H2O", "note": "0.8 per nm²; O bonded to the surface's Ta at 2.28 Å, reaching below the outermost atoms; counted from a metastable form of the clean slab; its class is unchecked against measurements", "r²SCAN+rVV10": -0.82, "rev-vdW-DF2": -0.7, "RPBE-D3": -0.65, "HSE06-D3": -0.71, "ωB97M-V": -0.81}, {"member": "HF", "note": "0.8 per nm²; hydrogen-bonded, reaching below the outermost atoms; counted from a metastable form of the clean slab; its class is unchecked against measurements", "r²SCAN+rVV10": -0.91, "rev-vdW-DF2": -0.86, "RPBE-D3": -0.8, "HSE06-D3": -0.88, "ωB97M-V": -0.81}], "agreement": {"margin": 0.05, "all methods": {"on_each_member's_sign": {"agree": 4, "disagree": 0}, "on_each_pair's_order": {"agree": 5, "disagree": 0, "too_close_to_tell": 1}}, "rev-vdW-DF2 against r²SCAN+rVV10": {"on_each_member's_sign": {"agree": 4, "disagree": 0}, "on_each_pair's_order": {"agree": 6, "disagree": 0}, "mean_difference": 0.0825, "mean_absolute_difference_as_percent_of_the_mean_size": 10.6, "mean_absolute_difference_in_changes_between_members_as_percent_of_their_mean_size": 10.1}, "RPBE-D3 against r²SCAN+rVV10": {"on_each_member's_sign": {"agree": 4, "disagree": 0}, "on_each_pair's_order": {"agree": 6, "disagree": 0}, "mean_difference": 0.103, "mean_absolute_difference_as_percent_of_the_mean_size": 15.1, "mean_absolute_difference_in_changes_between_members_as_percent_of_their_mean_size": 24.3}, "HSE06-D3 against r²SCAN+rVV10": {"on_each_member's_sign": {"agree": 4, "disagree": 0}, "on_each_pair's_order": {"agree": 6, "disagree": 0}, "mean_difference": 0.025, "mean_absolute_difference_as_percent_of_the_mean_size": 5.8, "mean_absolute_difference_in_changes_between_members_as_percent_of_their_mean_size": 18.0}, "ωB97M-V against r²SCAN+rVV10": {"on_each_member's_sign": {"agree": 4, "disagree": 0}, "on_each_pair's_order": {"agree": 5, "disagree": 0, "too_close_to_tell": 1}, "mean_difference": 0.02, "mean_absolute_difference_as_percent_of_the_mean_size": 4.5, "mean_absolute_difference_in_changes_between_members_as_percent_of_their_mean_size": 14.2}}}]}